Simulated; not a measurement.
{"material": "R-3m PtCoO₂(0001) on Fm-3m KH(100)", "family": "metals on semiconductors and insulators", "design": {"substrate": "KH", "film": "PtCoO2", "fit": 1}, "method": "One abrupt interface between two stoichiometric slabs in vacuum, at 0 K, with the film strained to the substrate. Indices are on the axes of each space group's standard setting. Each crystal was relaxed beforehand in r²SCAN+rVV10 in VASP. The learned potential PET-MAD ranked its faces and endings, and with D3 chose the arrangement, and but for magnetic metals and some other magnets set the film's thinning and inner displacements and each slab's far face, which DFT holds as they are. r²SCAN+rVV10 in our DFT code (PAW, 480 eV, dipole correction) relaxed up to 6 Å on each side of the interface, and the same atoms of each slab alone, for up to three pairs of endings. The values are those of the pair with the highest work of separation less the cost of its two cuts, which is the potential's less what the bare slabs gain in DFT. Band edges are those of the unstrained bulk crystals in HSE06, plus any spin–orbit shift from r²SCAN in VASP, lined up by the atoms' potentials in each slab's middle, and followed to the interface along any field there.", "check_against_measurements": {"summary": "The barriers were compared with published measurements on 249 pairs, whatever face was measured and with a pair's two barriers related by its measured gap, and were 0.45 eV off for electrons and 0.53 for holes (root mean square), with the largest misses on wide gaps. Their differences between two substrates under one metal beat predicting none, though for electrons only narrowly without the gaps of over 5 eV, but those between two metals on one substrate didn't: they were 0.44 eV off against 0.38, though 70% of those measured at 0.2 eV or more had the right sign. The works were compared with those of 62 pairs, mostly from liquid drops on ceramics or glass and then raised by 28% (the median by which the solid metals' calculated surface energies exceed their liquids' measured surface tensions), and were 0.76 J/m² too high on average, most of all on nitrides, SiC and diamond, and their differences were worse than predicting none (1.04 against 0.54 J/m²). The dipole is unchecked. Where two metals' barriers were calculated to differ by 0.65 eV or more, the measured difference was typically a third of that, so a ranking of metals is the calculation's, and may not hold in real contacts. The 25 electron barriers that were calculated at 0.6 eV or less, with 1.5 eV or more for holes, were 0.5 eV too low on average. About a fifth of the library was added after this comparison: most of its magnets, ordered alloys and semimetals, every crystal of over 24 atoms, and those with Pr, Nd or a noble gas. Eleven electron barriers with those metals, seven of them Cr's, were then 0.77 eV off, or 0.43 without Cr on BN, which was 2.2 eV too low. Three more were stopped unfinished.", "properties": {"electron barrier": {"bar": "missed, with an error in a change of substrate of 0.63 eV, against a bar of 0.40 and 1.31 for predicting no change", "least_change_taken_as_resolved": "0.65 eV"}, "hole barrier": {"bar": "missed, with an error in a change of substrate of 0.80 eV, against a bar of 0.40 and 1.71 for predicting no change", "least_change_taken_as_resolved": "0.8 eV"}}, "failed": {"a barrier's change between two metals on one substrate": "an error of 0.44 eV, against a bar of 0.40 and 0.38 for predicting no change", "work of separation": "an error in a change of 1.04 J/m², against a bar of 0.45 and 0.54 for predicting no change"}}, "known_limit": "Against measurements of liquid metals on crystals with a gap, this method's works of separation did worse than predicting no change. They are those of ideal, clean faces, and can be many times the measured ones, above all on diamond, SiC and nitrides. Our DFT code often warns that a k-mesh, which is shifted off Γ, lacks the crystal's symmetry. For 107 bulk crystals with that warning, the HSE06 gaps were within 0.1 eV of VASP's. Its effect on the slabs is untested.", "warnings": ["Nothing tests how far the two crystals would react in time, or whether this interface could be grown. Other faces, endings or oxygen contents can give very different values."], "caution": "Some of these results are doubtful; see the notes after them.", "substrate": {"formula": "KH", "space_group": "Fm-3m", "lattice_lengths_A": [5.623, 5.623, 5.623], "face": "(100)", "cells_in_the_ending": 1, "outer_planes_before_relaxing": "KH, KH at 2.8 Å", "on_the_relaxed_bare_face": "each element's outermost atom lies at a depth of 0.0 Å for K and 0.1 Å for H", "hse06_gap_eV": 4.51, "r2scan_rvv10_gap_without_spin_orbit_coupling_eV": 3.82, "spin_orbit_coupling_included": false, "bare_ionisation_energy_eV": 4.44, "bare_electron_affinity_eV": -0.06}, "film": {"formula": "PtCoO2", "space_group": "R-3m", "lattice_lengths_A": [2.815, 2.815, 17.819], "face": "(0001)", "cells_in_the_ending": 1, "outer_planes_before_relaxing": "Pt, O at 2.0 Å, Co at 3.0 Å", "on_the_relaxed_bare_face": "each element's outermost atom lies at a depth of 0.0 Å for Pt, 2.0 Å for O and 3.0 Å for Co", "note": "The lattice lengths are the unstrained crystal's, and the bare levels the strained film's.", "bare_work_function_eV": 5.23}, "fit": "16 cells of PtCoO₂(0001) on 7 of KH(100), with [1-210] along [001], in 110.7 Å² and 226 atoms; the film is strained by +0.9% and −0.1% in the plane and +0.1% along its normal", "values": {"electron_barrier_eV": 1.15, "hole_barrier_eV": 3.36, "work_of_separation_J_per_m2": 2.07, "shortest_distance_across_A": 1.56, "interface_dipole_eV": 4.15}, "standard_errors": {}, "definitions": {"electron_barrier_eV": "The substrate's conduction edge less the Fermi level.", "hole_barrier_eV": "The Fermi level less the substrate's valence edge.", "work_of_separation_J_per_m2": "The energy to part the interface into two relaxed slabs, with the film still strained.", "shortest_distance_across_A": "The shortest distance between an atom of the substrate and one of the film.", "interface_dipole_eV": "How far joining raises the film's levels against the substrate's, from where a common vacuum level puts them."}, "search": ["the learned potential PET-MAD, with D3's dispersion, relaxed 32 placings of 2 pairs of endings, and has a work of separation of 2.12 J/m² for this one", "KH ends, before relaxing and in one cell of its face, in KH, KH at 2.8 Å", "PtCoO₂ ends, before relaxing and in one cell of its face, in Pt, O at 2.0 Å, Co at 3.0 Å"], "other_endings": ["in the same DFT with PtCoO₂ ending in O, Co at 1.0 Å, O at 1.9 Å, which ranks 1.10 J/m² behind: electron barrier 4.02 eV, hole barrier 0.49 eV, dipole +3.94 eV and work of separation 1.03 J/m², with a bare work function of 7.89 eV for PtCoO₂ and O–K nearest across (its joined cell's furthest atom, of K, moved 0.94 Å; less sure, for charge in r²SCAN's own bands)"], "bonding": "shortest distance across 1.56 Å (Pt–H, the film's atom first); contacts within 1.17 times their covalent radii and 0.7 Å of both atoms' shortest: Pt–H 4.5 per nm² at 1.56–1.58 Å, Pt–K 14.5 per nm² at 2.90–3.59 Å", "structure": {"cell_A": [[3.976, 3.976, 0.0], [-15.906, 11.929, 0.0], [0.0, 0.0, 43.2]], "symbols": "K H K H K H K H K H K H K H K H K H K H K H K H K H K H K H K H K H K H K H K H K H K H K H K H K H K H K H K H K H K H K H K H K H K H K H K H K H K H K H K H K H K H K H K H K H K H K H K H K H O Co O Pt O Co O Pt O Co O Pt O Co O Pt O Co O Pt O Co O Pt O Co O Pt O Co O Pt O Co O Pt O Co O Pt O Co O Pt O Co O Pt O Co O Pt O Co O Pt O Co O Pt O Co O Pt O Co O Pt O Co O Pt O Co O Pt O Co O Pt O Co O Pt O Co O Pt O Co O Pt O Co O Pt O Co O Pt O Co O Pt O Co O Pt O Co O Pt O Co O Pt O Co O Pt O Co O Pt O Co O Pt", "substrate_atoms": 98, "positions_from_the_learned_potential_A": [[-11.93, 11.93, 6.69], [-9.95, 13.92, 6.74], [-9.93, 13.93, 9.51], [-0.0, 0.0, 9.51], [-11.93, 11.93, 12.32], [-9.94, 13.92, 12.32], [-9.94, 13.92, 15.13], [-7.95, 11.93, 15.13], [-11.93, 11.93, 17.94], [-9.94, 13.92, 17.94], [-9.91, 13.87, 20.66], [-12.01, 11.99, 20.95], [-11.62, 11.59, 23.84], [-9.82, 14.27, 24.98], [-7.95, 7.95, 6.69], [-5.97, 9.94, 6.74], [-5.96, 9.95, 9.51], [-7.95, 11.93, 9.51], [-7.95, 7.95, 12.32], [-5.96, 9.94, 12.32], [-5.96, 9.94, 15.13], [-3.98, 7.95, 15.13], [-7.95, 7.95, 17.94], [-5.96, 9.94, 17.94], [-5.98, 9.97, 20.66], [-7.86, 7.86, 20.88], [-8.06, 8.12, 23.85], [-6.19, 10.74, 25.03], [-7.95, 11.93, 6.69], [-9.95, 9.94, 6.74], [-9.93, 9.95, 9.51], [-11.93, 11.93, 9.51], [-7.95, 11.93, 12.32], [-9.94, 9.94, 12.32], [-9.94, 9.94, 15.13], [-7.95, 7.95, 15.13], [-7.95, 11.93, 17.94], [-9.94, 9.94, 17.94], [-9.91, 9.91, 20.65], [-7.98, 11.95, 20.77], [-7.97, 12.01, 23.79], [-9.86, 9.87, 23.13], [-3.98, 3.98, 6.69], [-1.99, 5.96, 6.74], [-1.98, 5.97, 9.51], [-3.98, 7.96, 9.51], [-3.98, 3.98, 12.32], [-1.99, 5.96, 12.32], [-1.99, 5.96, 15.13], [-0.0, 3.98, 15.13], [-3.98, 3.98, 17.94], [-1.99, 5.96, 17.94], [-2.01, 5.98, 20.66], [-3.95, 3.94, 20.77], [-3.89, 3.9, 23.78], [-2.06, 6.03, 23.14], [-3.98, 7.95, 6.69], [-5.97, 5.96, 6.74], [-5.96, 5.97, 9.51], [-7.95, 7.96, 9.51], [-3.98, 7.95, 12.32], [-5.96, 5.96, 12.32], [-5.96, 5.96, 15.13], [-3.98, 3.98, 15.13], [-3.98, 7.95, 17.94], [-5.96, 5.96, 17.94], [-5.91, 5.93, 20.66], [-4.05, 8.03, 20.87], [-3.79, 7.89, 23.86], [-5.06, 5.68, 25.04], [3.98, 3.98, 6.69], [1.98, 1.99, 6.74], [-13.91, 13.93, 9.51], [-0.0, 3.98, 9.51], [0.0, 0.0, 12.32], [1.99, 1.99, 12.32], [-13.92, 13.92, 15.13], [-11.93, 11.93, 15.13], [0.0, 0.0, 17.94], [1.99, 1.99, 17.94], [-13.94, 13.88, 20.7], [-11.95, 15.86, 21.05], [-12.07, 15.74, 23.94], [-14.35, 13.36, 25.01], [-0.0, 3.98, 6.69], [-1.99, 1.99, 6.74], [-1.98, 2.0, 9.51], [-3.98, 3.98, 9.51], [0.0, 3.98, 12.32], [-1.99, 1.99, 12.32], [-1.99, 1.99, 15.13], [-0.0, 0.0, 15.13], [0.0, 3.98, 17.94], [-1.99, 1.99, 17.94], [-2.02, 2.0, 20.66], [0.07, 3.88, 20.95], [-0.32, 4.25, 23.87], [-1.51, 2.01, 24.98], [-1.71, 6.3, 36.51], [-0.14, 6.71, 35.64], [-2.53, 3.15, 34.65], [-2.54, 3.15, 32.67], [-2.54, 3.15, 30.67], [-1.71, 6.29, 29.73], [-0.13, 6.71, 28.8], [-0.15, 6.64, 26.66], [1.02, 5.55, 36.51], [-1.38, 1.99, 35.64], [0.2, 2.4, 34.65], [0.19, 2.4, 32.67], [0.19, 2.4, 30.67], [1.03, 5.55, 29.71], [-1.37, 1.99, 28.71], [-1.42, 2.02, 26.56], [-3.7, 4.31, 36.51], [-2.13, 4.72, 35.64], [-0.55, 5.14, 34.65], [-0.55, 5.13, 32.67], [-0.55, 5.13, 30.67], [-3.7, 4.31, 29.71], [-2.12, 4.71, 28.79], [-2.15, 4.74, 26.65], [-0.97, 3.56, 36.51], [0.61, 3.98, 35.64], [2.19, 4.39, 34.65], [2.18, 4.39, 32.67], [2.19, 4.4, 30.67], [-0.96, 3.56, 29.71], [0.61, 3.97, 28.8], [0.65, 3.98, 26.69], [1.77, 2.82, 36.51], [-12.56, 15.16, 35.64], [-14.96, 11.6, 34.65], [-14.97, 11.6, 32.67], [-14.96, 11.61, 30.66], [1.77, 2.81, 29.72], [-12.55, 15.16, 28.81], [-12.55, 15.15, 26.74], [-11.41, 14.0, 36.51], [-13.81, 10.44, 35.64], [-12.23, 10.85, 34.65], [-12.23, 10.85, 32.67], [-12.24, 10.86, 30.67], [-11.39, 14.0, 29.72], [-13.8, 10.43, 28.71], [-13.78, 10.39, 26.56], [-8.67, 13.26, 36.51], [-11.07, 9.69, 35.64], [-9.49, 10.11, 34.65], [-9.5, 10.11, 32.67], [-9.49, 10.1, 30.68], [-8.67, 13.25, 29.71], [-11.07, 9.68, 28.79], [-11.04, 9.68, 26.65], [-0.22, 0.83, 36.51], [-14.55, 13.17, 35.64], [-12.97, 13.59, 34.65], [-12.98, 13.58, 32.67], [-12.98, 13.58, 30.67], [-0.22, 0.83, 29.7], [-14.55, 13.17, 28.71], [-14.49, 13.23, 26.57], [-13.39, 12.01, 36.51], [-11.82, 12.43, 35.64], [-10.24, 12.84, 34.65], [-10.24, 12.84, 32.67], [-10.24, 12.85, 30.67], [-13.39, 12.01, 29.7], [-11.81, 12.42, 28.8], [-11.8, 12.45, 26.69], [-10.66, 11.27, 36.51], [-9.08, 11.68, 35.64], [-7.51, 12.09, 34.65], [-7.51, 12.09, 32.67], [-7.51, 12.1, 30.67], [-10.65, 11.26, 29.72], [-9.07, 11.67, 28.8], [-9.14, 11.65, 26.67], [-7.93, 10.52, 36.51], [-6.35, 10.94, 35.64], [-8.75, 7.37, 34.65], [-8.75, 7.37, 32.67], [-8.76, 7.37, 30.67], [-7.92, 10.52, 29.72], [-6.35, 10.94, 28.72], [-6.3, 10.89, 26.58], [-5.19, 9.78, 36.51], [-7.59, 6.21, 35.64], [-6.01, 6.63, 34.65], [-6.02, 6.63, 32.67], [-6.02, 6.62, 30.67], [-5.19, 9.77, 29.7], [-7.59, 6.21, 28.78], [-7.59, 6.18, 26.63], [-9.91, 8.54, 36.51], [-8.34, 8.95, 35.64], [-6.76, 9.36, 34.65], [-6.77, 9.36, 32.67], [-6.76, 9.37, 30.67], [-9.91, 8.53, 29.71], [-8.33, 8.94, 28.8], [-8.36, 9.01, 26.7], [-7.18, 7.79, 36.51], [-5.6, 8.2, 35.64], [-4.03, 8.61, 34.65], [-4.03, 8.61, 32.67], [-4.03, 8.62, 30.67], [-7.17, 7.78, 29.72], [-5.6, 8.19, 28.78], [-5.64, 8.2, 26.63], [-4.45, 7.04, 36.51], [-2.87, 7.46, 35.64], [-1.29, 7.87, 34.65], [-1.3, 7.87, 32.67], [-1.29, 7.88, 30.67], [-4.44, 7.04, 29.71], [-2.87, 7.45, 28.8], [-2.79, 7.42, 26.7], [-6.44, 5.06, 36.51], [-4.86, 5.47, 35.64], [-3.28, 5.88, 34.65], [-3.29, 5.88, 32.67], [-3.29, 5.88, 30.67], [-6.43, 5.05, 29.71], [-4.85, 5.46, 28.72], [-4.9, 5.53, 26.59]], "relaxed_positions_A": [[-11.93, 11.93, 6.69], [-9.95, 13.92, 6.74], [-9.93, 13.93, 9.51], [-0.0, 0.0, 9.51], [-11.93, 11.93, 12.32], [-9.94, 13.92, 12.32], [-9.94, 13.92, 15.13], [-7.95, 11.93, 15.13], [-11.93, 11.93, 17.94], [-9.94, 13.92, 17.94], [-9.91, 13.86, 20.72], [-12.01, 11.98, 20.8], [-11.63, 11.46, 23.95], [-9.8, 14.33, 25.05], [-7.95, 7.95, 6.69], [-5.97, 9.94, 6.74], [-5.96, 9.95, 9.51], [-7.95, 11.93, 9.51], [-7.95, 7.95, 12.32], [-5.96, 9.94, 12.32], [-5.96, 9.94, 15.13], [-3.98, 7.95, 15.13], [-7.95, 7.95, 17.94], [-5.96, 9.94, 17.94], [-6.0, 9.97, 20.75], [-7.87, 7.87, 20.74], [-8.13, 8.05, 23.95], [-6.19, 10.74, 25.09], [-7.95, 11.93, 6.69], [-9.95, 9.94, 6.74], [-9.93, 9.95, 9.51], [-11.93, 11.93, 9.51], [-7.95, 11.93, 12.32], [-9.94, 9.94, 12.32], [-9.94, 9.94, 15.13], [-7.95, 7.95, 15.13], [-7.95, 11.93, 17.94], [-9.94, 9.94, 17.94], [-9.91, 9.89, 20.61], [-8.0, 11.94, 20.65], [-7.98, 11.96, 23.9], [-9.9, 9.77, 23.02], [-3.98, 3.98, 6.69], [-1.99, 5.96, 6.74], [-1.98, 5.97, 9.51], [-3.98, 7.96, 9.51], [-3.98, 3.98, 12.32], [-1.99, 5.96, 12.32], [-1.99, 5.96, 15.13], [0.0, 3.98, 15.13], [-3.98, 3.98, 17.94], [-1.99, 5.96, 17.94], [-2.03, 5.99, 20.62], [-3.96, 3.92, 20.65], [-3.93, 3.91, 23.88], [-2.15, 5.99, 23.02], [-3.98, 7.95, 6.69], [-5.97, 5.96, 6.74], [-5.96, 5.97, 9.51], [-7.95, 7.96, 9.51], [-3.98, 7.95, 12.32], [-5.96, 5.96, 12.32], [-5.96, 5.96, 15.13], [-3.98, 3.98, 15.13], [-3.98, 7.95, 17.94], [-5.96, 5.96, 17.94], [-5.92, 5.93, 20.76], [-4.06, 8.04, 20.74], [-3.84, 7.79, 24.0], [-5.07, 5.7, 25.1], [3.98, 3.98, 6.69], [1.98, 1.99, 6.74], [-13.91, 13.93, 9.51], [-0.0, 3.98, 9.51], [0.0, 0.0, 12.32], [1.99, 1.99, 12.32], [-13.92, 13.92, 15.13], [-11.93, 11.93, 15.13], [0.0, 0.0, 17.94], [1.99, 1.99, 17.94], [-13.93, 13.9, 20.77], [-11.94, 15.89, 20.9], [-12.02, 15.86, 23.99], [-14.35, 13.33, 25.1], [-0.0, 3.98, 6.69], [-1.99, 1.99, 6.74], [-1.98, 2.0, 9.51], [-3.98, 3.98, 9.51], [0.0, 3.98, 12.32], [-1.99, 1.99, 12.32], [-1.99, 1.99, 15.13], [0.0, 0.0, 15.13], [0.0, 3.98, 17.94], [-1.99, 1.99, 17.94], [-2.04, 2.01, 20.72], [0.06, 3.89, 20.8], [-0.45, 4.29, 23.98], [-1.46, 2.07, 25.05], [-1.7, 6.31, 36.56], [-0.13, 6.72, 35.69], [-2.52, 3.16, 34.7], [-2.53, 3.16, 32.72], [-2.53, 3.16, 30.73], [-1.7, 6.3, 29.76], [-0.11, 6.72, 28.82], [-0.14, 6.6, 26.67], [1.03, 5.56, 36.56], [-1.37, 2.0, 35.69], [0.21, 2.41, 34.7], [0.2, 2.41, 32.72], [0.2, 2.41, 30.72], [1.04, 5.56, 29.75], [-1.36, 2.0, 28.76], [-1.37, 2.06, 26.62], [-3.69, 4.32, 36.56], [-2.11, 4.73, 35.69], [-0.54, 5.14, 34.7], [-0.54, 5.14, 32.72], [-0.54, 5.15, 30.72], [-3.69, 4.31, 29.76], [-2.12, 4.7, 28.82], [-2.14, 4.79, 26.7], [-0.96, 3.57, 36.56], [0.62, 3.99, 35.69], [2.2, 4.4, 34.7], [2.19, 4.4, 32.72], [2.2, 4.4, 30.72], [-0.95, 3.56, 29.75], [0.61, 3.98, 28.82], [0.77, 3.98, 26.69], [1.78, 2.83, 36.56], [-12.55, 15.17, 35.69], [-14.95, 11.61, 34.7], [-14.96, 11.61, 32.72], [-14.96, 11.62, 30.72], [1.78, 2.82, 29.75], [-12.54, 15.18, 28.83], [-12.56, 15.11, 26.74], [-11.39, 14.01, 36.56], [-13.8, 10.45, 35.69], [-12.22, 10.86, 34.7], [-12.22, 10.86, 32.72], [-12.23, 10.87, 30.72], [-11.38, 14.01, 29.75], [-13.78, 10.44, 28.76], [-13.74, 10.43, 26.62], [-8.66, 13.27, 36.56], [-11.06, 9.7, 35.69], [-9.48, 10.12, 34.7], [-9.49, 10.12, 32.72], [-9.49, 10.11, 30.72], [-8.66, 13.26, 29.76], [-11.08, 9.69, 28.82], [-11.0, 9.69, 26.69], [-0.21, 0.84, 36.56], [-14.54, 13.18, 35.69], [-12.96, 13.59, 34.7], [-12.97, 13.59, 32.72], [-12.97, 13.59, 30.72], [-0.21, 0.84, 29.75], [-14.54, 13.17, 28.77], [-14.51, 13.19, 26.65], [-13.38, 12.02, 36.56], [-11.81, 12.44, 35.69], [-10.23, 12.85, 34.7], [-10.23, 12.85, 32.72], [-10.24, 12.85, 30.73], [-13.38, 12.02, 29.75], [-11.81, 12.42, 28.83], [-11.78, 12.53, 26.7], [-10.65, 11.28, 36.56], [-9.07, 11.69, 35.69], [-7.49, 12.1, 34.7], [-7.5, 12.1, 32.72], [-7.5, 12.1, 30.73], [-10.65, 11.28, 29.76], [-9.06, 11.7, 28.83], [-9.18, 11.65, 26.69], [-7.92, 10.53, 36.56], [-6.34, 10.95, 35.69], [-8.74, 7.38, 34.7], [-8.74, 7.38, 32.72], [-8.75, 7.38, 30.72], [-7.91, 10.53, 29.75], [-6.34, 10.94, 28.76], [-6.29, 10.91, 26.64], [-5.18, 9.79, 36.56], [-7.58, 6.22, 35.69], [-6.0, 6.64, 34.7], [-6.01, 6.64, 32.72], [-6.01, 6.63, 30.72], [-5.18, 9.78, 29.75], [-7.59, 6.21, 28.8], [-7.58, 6.13, 26.61], [-9.9, 8.55, 36.56], [-8.33, 8.96, 35.69], [-6.75, 9.37, 34.7], [-6.75, 9.37, 32.72], [-6.76, 9.37, 30.72], [-9.9, 8.53, 29.75], [-8.32, 8.94, 28.83], [-8.39, 9.06, 26.74], [-7.17, 7.8, 36.56], [-5.59, 8.21, 35.69], [-4.01, 8.62, 34.7], [-4.02, 8.62, 32.72], [-4.03, 8.63, 30.72], [-7.17, 7.79, 29.75], [-5.59, 8.2, 28.8], [-5.75, 8.21, 26.63], [-4.44, 7.05, 36.56], [-2.86, 7.47, 35.69], [-1.28, 7.88, 34.7], [-1.29, 7.88, 32.72], [-1.29, 7.88, 30.72], [-4.44, 7.05, 29.75], [-2.88, 7.47, 28.82], [-2.71, 7.39, 26.75], [-6.42, 5.07, 36.56], [-4.85, 5.48, 35.69], [-3.27, 5.89, 34.7], [-3.28, 5.89, 32.72], [-3.28, 5.89, 30.72], [-6.42, 5.06, 29.75], [-4.84, 5.47, 28.77], [-4.89, 5.56, 26.64]], "largest_force_eV_per_A": 0.028}, "notes_on_the_results": {"warnings": ["The joined cell has rearranged, moving an atom of H in KH by 1.8 Å, and another search could end elsewhere."]}, "run_times": ["structure search with the learned potential PET-MAD and D3 (226 atoms): 503 s on 16 vCPUs (AMD EPYC).", "r²SCAN+rVV10 potentials and edges of a bulk crystal in our DFT code (2 atoms): 6 s on 16 vCPUs (Intel Xeon).", "HSE06 band edges of a bulk crystal in our DFT code (2 atoms): 4 s on 16 vCPUs (AMD EPYC).", "r²SCAN+rVV10 relaxation of a slab in our DFT code (226 atoms): 4,132 s on 16 vCPUs (AMD EPYC).", "r²SCAN+rVV10 relaxation of a slab in our DFT code, 5 runs (98 to 226 atoms): 106 to 1,775 s each on 16 vCPUs (AMD EPYC, Intel Xeon).", "r²SCAN+rVV10 single point of a slab in our DFT code, 5 runs (98 to 226 atoms): 75 to 900 s each on 16 vCPUs (AMD EPYC)."]}